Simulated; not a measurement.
{"formula": "RaFeN3", "space_group": "Cmcm", "property": "effective masses", "method": {"name": "r²SCAN without spin–orbit coupling or phonons, as the bare bands' conductivity masses, averaged over each edge's carriers at 300 K", "program": "The DFT code and BoltzTraP2 26.3.1"}, "notes": ["A carrier's mass is the harmonic mean over directions.", "The distance to the next band is the least at one k-point, among the states within 0.1 eV of the edge.", "The moments are held in their order, which a real crystal may have lost at 300 K. Another order, even of nearly the same energy, can halve or double a heavy mass.", "Coordinates of k are in the reciprocal axes of the conventional cell.", "The remaining notes are on the crystal's structure and ground state.", "Nearly all the compounds of Ra from which the hull is built are copies of like elements' compounds, so a missing competing phase is likelier than usual.", "r²SCAN can choose the wrong magnetic order, or give one to a crystal that really has none."], "caution": "Some of these results are doubtful; see the notes after them.", "structure": {"cell": {"a": 4.206, "b": 12.94, "c": 5.89}, "sites": [["Ra", "4c", 0, 0.377, 0.25], ["Fe", "4c", 0, 0.0834, 0.25], ["N", "4a", 0, 0, 0], ["N", "8g", 0.1466, 0.6724, 0.25]], "relaxed_in": "r²SCAN", "starting_structure": "a guess, made by putting other elements into another crystal's structure, with its cell estimated from like compounds, by learned potentials and a fit to DFT's volumes"}, "values": {"electron_mass_mₑ": 1.1, "electron_masses_by_direction_mₑ": {"along a": 0.5, "along c": 2.3, "along b": 5.0}, "electron_density_of_states_mass_mₑ": 1.6, "effective_density_of_conduction_states_at_300_K_per_cm3": 5.2e+19, "conduction_bottom_at": "Γ", "distance_to_the_next_conduction_band_of_its_spin_eV": 0.46, "hole_mass_mₑ": 3.4, "hole_masses_by_direction_mₑ": {"along a": 2.0, "along c": 2.8, "along b": 41}, "hole_density_of_states_mass_mₑ": 8.6, "effective_density_of_valence_states_at_300_K_per_cm3": 6.4e+20, "valence_top_at": "near k = (0.22, 1, 0)", "distance_to_the_next_valence_band_of_its_spin_eV": 0.49}, "ground_state": {"method": "r²SCAN", "program": "dft", "energy_above_hull_meV_per_atom": 0, "magnetic_order": "antiferromagnetic"}, "notes_on_the_results": {"notes": ["HSE06 puts the valence top near k = (0.17, 0.5, 0), so the holes' masses may differ from these.", "The gap of these bands, 0.51 eV, is well under HSE06's, 1.80, but HSE06 can overstate the gaps of such compounds, so either may be the nearer.", "The real crystal may be a metal, without these band edges.", "The remaining notes are on the crystal's structure and ground state.", "Without a U, the gap in r²SCAN of a compound with moments on an open d shell can be several times too narrow."], "on_the_method": {"known_error": "We have no test on magnets or on bands as narrow as its holes', whose masses depend strongly on the functional, and whose real carriers often hop as small polarons."}}, "run_times": {"this_property": ["r²SCAN single point with band energies, 5 runs (10 atoms, 240 k-points, spin-polarised): from 34 s (bands at 70 k-points) to 87 s (bands at 320 k-points) on 16 vCPUs (Intel Xeon), summing to 5.3 min.", "r²SCAN single point with band energies (10 atoms, 240 k-points, bands at 1 k-point, spin-polarised): 91 s on 4 vCPUs (Intel Xeon).", "BoltzTraP2, band interpolation and Boltzmann transport (10 atoms, 6 bands, 579 irreducible k-points): 6 s on 4 vCPUs (AMD EPYC).", "Together these used 91 vCPU-minutes."]}}